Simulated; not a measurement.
{"formula": "Eu(BF4)Cl", "space_group": "Pmn2_1", "property": "relaxed structure and formation energy", "method": {"name": "r²SCAN", "program": "dft", "known_error": "On oxides and halides in our tests, it missed measured formation enthalpies by 0.07 eV per atom and volumes by 1% on average. Its competing phases and elements may have used any of our builds. Put on one zero, their energies agreed within 0.13 meV per atom in nine of ten, but about one magnetic run in fifty ended in another state."}, "notes": ["A learned potential took the relaxation's first steps, and DFT finished it. No distortion of lower symmetry was looked for, except any that an order of spins or orbitals brings, so the crystal may be unstable against one.", "The hull is built from a list of measured and predicted phases of these elements, in the same method. Most of those were relaxed by a learned potential and then loosely by DFT, which in a few left the potential's cell as it was.", "A label such as F1 counts that element's sites, in the structure's order.", "Our list of phases has no other structure of this formula, so none was compared.", "r²SCAN can make the volume of a compound of divalent Eu 5% too small.", "r²SCAN can choose the wrong magnetic order, or give one to a crystal that really has none."], "caution": "Some of these results are doubtful; see the notes after them.", "values": {"formation_energy_eV_per_atom": -3.295, "energy_above_hull_meV_per_atom": 0, "cohesive_energy_eV_per_atom": 5.18, "band_gap_eV": 2.54, "gap_is_direct": false, "least_direct_gap_eV": 2.57, "density_g_per_cm3": 4.55, "volume_Å3_per_atom": 14.3, "magnetic_order": "ferromagnetic", "kind_of_order_is_decided_in_this_method": false, "net_moment_μB_per_formula_unit": 7.0, "dimensions_of_bonding": 3, "is_polar": true, "nearest_neighbours_Å": {"B–F": 1.39, "Eu–F": 2.53, "Eu–Cl": 2.97}, "neighbours": {"Eu": "7 F at 2.53 to 2.99 Å and 4 Cl (2 at 2.97, 1 at 2.98 and 1 at 2.99 Å)", "B": "4 F (2 at 1.39 and 2 at 1.42 Å)", "Cl": "4 Eu (2 at 2.97, 1 at 2.98 and 1 at 2.99 Å)", "F1": "1 B at 1.39 Å and 1 Eu at 2.53 Å", "F2": "1 B at 1.39 Å and 2 Eu at 2.99 Å", "F3": "1 B at 1.42 Å and 2 Eu at 2.67 and 2.82 Å"}, "lowest_mixture_of_other_formulas": [{"formula": "Eu(BF4)2", "space_group": "C2/m", "share_of_atoms": 0.76, "formation_energy_eV_per_atom": -3.423, "structure_is_by_analogy": true}, {"formula": "Eu6Cl13", "space_group": "C2/c", "share_of_atoms": 0.209, "formation_energy_eV_per_atom": -2.754, "structure_is_by_analogy": true}, {"formula": "Eu5F12", "space_group": "I4/m", "share_of_atoms": 0.027, "formation_energy_eV_per_atom": -4.224, "structure_is_from": "our own calculations"}, {"formula": "B", "share_of_atoms": 0.005}], "energy_above_that_mixture_meV_per_atom": -6}, "structure": {"cell": {"a": 5.097, "b": 8.903, "c": 4.412}, "sites": [["Eu", "2a", 0, 0.1985, 0], ["B", "2a", 0, 0.6289, 0.0827], ["Cl", "2a", 0, 0.973, 0.4977], ["F", "2a", 0, 0.4821, 0.9767], ["F", "2a", 0, 0.6341, 0.3973], ["F", "4b", 0.2274, 0.7045, 0.9793]], "relaxed_in": "r²SCAN", "before_relaxation": {"source": "a guess, made by putting other elements into another crystal's structure, and relaxing or resizing it with learned potentials", "space_group": "Pmn2_1", "cell": {"a": 5.007, "b": 8.798, "c": 4.508}, "sites": [["Eu", "2a", 0, 0.1965, 0], ["B", "2a", 0, 0.6314, 0.0662], ["Cl", "2a", 0, 0.9752, 0.4983], ["F", "2a", 0, 0.4821, 0.9623], ["F", "2a", 0, 0.6372, 0.3762], ["F", "4b", 0.2314, 0.7075, 0.9641]]}}, "notes_on_the_results": {"notes": ["Through its 4 Cl and 7 F, Eu shares faces with 2 Eu, edges with 6 Eu and 2 B, and corners with 3 B. Through its 4 F, B shares edges with 2 Eu, and corners with 3 Eu.", "The formation energy is relative to distorted bcc Eu (antiferromagnetic in r²SCAN), α-rhombohedral B, Cl₂ molecules and F₂ molecules.", "The relaxed crystal is itself among the listed phases, one built by analogy with a form of BaBClF₄.", "The magnetic order is undecided, since the lowest states are too close to rank with confidence.", "The gap depends on the order: in r²SCAN and on the same k-points, another state, with opposed spins and no net moment, has a gap that is 0.07 eV wider.", "The band gap is indirect, from the zone-boundary point k = (0.5, 0, 0.5) to Γ. Both edges of the gap belong to the majority spin. The least direct gap within one spin lies at Γ. r²SCAN puts europium's filled 4f states too high, so the real gap may be much wider than r²SCAN's. Here k is in the reciprocal axes of the conventional cell."]}, "run_times": {"relaxation_and_ground_state": ["The learned potential PET-OMat, first guess at the structure, which DFT may not use (14 atoms): 12 s on 4 vCPUs (Intel Xeon).", "r²SCAN single point, 10 runs (spin-polarised): from 14 s (14 atoms, 32 k-points, light settings) to 35 s (28 atoms, 18 k-points, light settings) on 4 vCPUs, summing to 3.3 min.", "r²SCAN single point, 5 runs (spin-polarised): from 17 s (14 atoms, 320 k-points) to 2.0 min (56 atoms, 80 k-points) on 16 vCPUs, summing to 3.9 min.", "r²SCAN relaxation (14 atoms, 48 k-points, spin-polarised, 7 steps): 17 s on 16 vCPUs (Intel Xeon).", "r²SCAN single point with band energies, 2 runs (14 atoms, 320 k-points, spin-polarised): 23 s (bands at 15 k-points) and 42 s (bands at 86 k-points) on 16 vCPUs (Intel Xeon).", "Together these used 99 vCPU-minutes."]}}